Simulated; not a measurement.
{"material": "P6/mmm BaAg₅(11-21) on Cmc2₁ Si₂N₂O(110)", "family": "metals on semiconductors and insulators", "design": {"substrate": "Si2N2O", "film": "BaAg5", "fit": 1}, "method": "One abrupt interface between two stoichiometric slabs in vacuum, at 0 K, with the film strained to the substrate. Indices are on the axes of each space group's standard setting. Each crystal was relaxed beforehand in r²SCAN+rVV10 in VASP. The learned potential PET-MAD ranked its faces and endings, and with D3 chose the arrangement, and but for magnetic metals and some other magnets set the film's thinning and inner displacements and each slab's far face, which DFT holds as they are. r²SCAN+rVV10 in our DFT code (PAW, 480 eV, dipole correction) relaxed up to 6 Å on each side of the interface, and the same atoms of each slab alone, for up to three pairs of endings. The values are those of the pair with the highest work of separation less the cost of its two cuts, which is the potential's less what the bare slabs gain in DFT. Band edges are those of the unstrained bulk crystals in HSE06, plus any spin–orbit shift from r²SCAN in VASP, lined up by the atoms' potentials in each slab's middle, and followed to the interface along any field there.", "check_against_measurements": {"summary": "The barriers were compared with published measurements on 249 pairs, whatever face was measured and with a pair's two barriers related by its measured gap, and were 0.45 eV off for electrons and 0.53 for holes (root mean square), with the largest misses on wide gaps. Their differences between two substrates under one metal beat predicting none, though for electrons only narrowly without the gaps of over 5 eV, but those between two metals on one substrate didn't: they were 0.44 eV off against 0.38, though 70% of those measured at 0.2 eV or more had the right sign. The works were compared with those of 62 pairs, mostly from liquid drops on ceramics or glass and then raised by 28% (the median by which the solid metals' calculated surface energies exceed their liquids' measured surface tensions), and were 0.76 J/m² too high on average, most of all on nitrides, SiC and diamond, and their differences were worse than predicting none (1.04 against 0.54 J/m²). The dipole is unchecked. Where two metals' barriers were calculated to differ by 0.65 eV or more, the measured difference was typically a third of that, so a ranking of metals is the calculation's, and may not hold in real contacts. The 25 electron barriers that were calculated at 0.6 eV or less, with 1.5 eV or more for holes, were 0.5 eV too low on average. About a fifth of the library was added after this comparison: most of its magnets, ordered alloys and semimetals, every crystal of over 24 atoms, and those with Pr, Nd or a noble gas. Eleven electron barriers with those metals, seven of them Cr's, were then 0.77 eV off, or 0.43 without Cr on BN, which was 2.2 eV too low. Three more were stopped unfinished.", "properties": {"electron barrier": {"bar": "missed, with an error in a change of substrate of 0.63 eV, against a bar of 0.40 and 1.31 for predicting no change", "least_change_taken_as_resolved": "0.65 eV"}, "hole barrier": {"bar": "missed, with an error in a change of substrate of 0.80 eV, against a bar of 0.40 and 1.71 for predicting no change", "least_change_taken_as_resolved": "0.8 eV"}}, "failed": {"a barrier's change between two metals on one substrate": "an error of 0.44 eV, against a bar of 0.40 and 0.38 for predicting no change", "work of separation": "an error in a change of 1.04 J/m², against a bar of 0.45 and 0.54 for predicting no change"}}, "known_limit": "Against measurements of liquid metals on crystals with a gap, this method's works of separation did worse than predicting no change. They are those of ideal, clean faces, and can be many times the measured ones, above all on diamond, SiC and nitrides.", "warnings": ["Nothing tests how far the two crystals would react in time, or whether this interface could be grown. Other faces, endings or oxygen contents can give very different values."], "caution": "Some of these results are doubtful; see the notes after them.", "substrate": {"formula": "Si2N2O", "space_group": "Cmc2_1", "lattice_lengths_A": [8.874, 5.489, 4.849], "face": "(110)", "cells_in_the_ending": 1, "outer_planes_before_relaxing": "SiN, O at 0.6 Å, N at 1.2 Å, Si₂ at 1.6 Å", "on_the_relaxed_bare_face": "each element's outermost atom lies at a depth of 0.0 Å for N, 0.4 Å for Si and 0.5 Å for O", "hse06_gap_eV": 6.65, "r2scan_rvv10_gap_without_spin_orbit_coupling_eV": 5.54, "spin_orbit_coupling_included": false, "bare_ionisation_energy_eV": 7.83, "bare_electron_affinity_eV": 1.18}, "film": {"formula": "BaAg5", "space_group": "P6/mmm", "lattice_lengths_A": [5.825, 5.825, 4.541], "face": "(11-21)", "cells_in_the_ending": 1, "outer_planes_before_relaxing": "Ag, BaAg₄ at 1.2 Å, Ag at 2.5 Å", "on_the_relaxed_bare_face": "each element's outermost atom lies at a depth of 0.0 Å for Ag and 0.5 Å for Ba", "note": "The lattice lengths are the unstrained crystal's, and the bare levels the strained film's.", "bare_work_function_eV": 3.18}, "fit": "1 cell of BaAg₅(11-21) on 2 of Si₂N₂O(110), with [2-1-1-3] along [1-12], in 50.6 Å² and 110 atoms; the film is strained by −3.3% and −3.9% in the plane and +4.2% along its normal", "values": {"electron_barrier_eV": 3.94, "hole_barrier_eV": 2.71, "work_of_separation_J_per_m2": 1.78, "shortest_distance_across_A": 2.18, "interface_dipole_eV": -1.93}, "standard_errors": {"electron_barrier_eV": 0.04, "hole_barrier_eV": 0.04, "interface_dipole_eV": 0.01, "shortest_distance_across_A": 0.15}, "definitions": {"electron_barrier_eV": "The substrate's conduction edge less the Fermi level.", "hole_barrier_eV": "The Fermi level less the substrate's valence edge.", "work_of_separation_J_per_m2": "The energy to part the interface into two relaxed slabs, with the film still strained.", "shortest_distance_across_A": "The shortest distance between an atom of the substrate and one of the film.", "interface_dipole_eV": "How far joining raises the film's levels against the substrate's, from where a common vacuum level puts them.", "standard_errors": "Rough allowances for tied endings, a field in a slab, charge in r²SCAN's bands or a semimetal's gap on the k-mesh. They aren't statistical, and leave out the method's own error."}, "search": ["the learned potential PET-MAD, with D3's dispersion, relaxed 32 placings of 2 pairs of endings, and has a work of separation of 1.77 J/m² for this one", "Si₂N₂O ends, before relaxing and in one cell of its face, in SiN, O at 0.6 Å, N at 1.2 Å, Si₂ at 1.6 Å", "BaAg₅ ends, before relaxing and in one cell of its face, in Ag, BaAg₄ at 1.2 Å, Ag at 2.5 Å"], "other_endings": ["in the same DFT with BaAg₅ ending in BaAg₄, Ag at 1.2 Å, BaAg₄ at 2.5 Å, which ranks 0.00 J/m² behind: electron barrier 4.02 eV, hole barrier 2.63 eV, dipole −1.95 eV and work of separation 1.78 J/m², with a bare work function of 3.25 eV for BaAg₅ and Ag–Si nearest across (its joined cell's furthest atom, of Ba, moved 1.15 Å)", "another pair of endings ties with the first, in this ranking or in the potential's alone, so its values could have come first"], "bonding": "shortest distance across 2.18 Å (Ag–N, the film's atom first); contacts within 1.17 times their covalent radii and 0.7 Å of both atoms' shortest: Ag–N 2.0 per nm² at 2.18 Å, Ag–Si 5.9 per nm² at 2.49–2.85 Å, Ba–O 2.0 per nm² at 2.73 Å, Ba–N 7.9 per nm² at 2.82–3.19 Å, Ba–Si 2.0 per nm² at 3.28 Å", "structure": {"cell_A": [[4.849, 5.217, 0.0], [-4.849, 5.217, 0.0], [0.0, 0.0, 43.2]], "symbols": "N Si O N Si Si N O Si N N Si O N Si Si N O Si N N Si O N Si Si N O Si N N Si O N Si Si N O Si N N Si O N Si Si N O Si N N Si O N Si Si N O Si N N Si O N Si Si N O Si N N Si O N Si Si N O Si N Ba Ag Ag Ag Ag Ag Ba Ag Ag Ag Ag Ag Ba Ag Ag Ag Ag Ag Ba Ag Ag Ag Ag Ag Ba Ag Ag Ag Ag Ag", "substrate_atoms": 80, "positions_from_the_learned_potential_A": [[0.73, 2.26, 6.63], [2.23, 2.62, 7.05], [2.81, 4.1, 7.16], [-1.67, 6.68, 7.79], [0.03, 6.9, 8.03], [2.43, 5.22, 8.31], [-4.1, 5.41, 8.6], [0.22, 2.77, 9.26], [-0.0, 9.53, 9.71], [3.17, 4.71, 9.77], [0.75, 4.51, 11.25], [2.42, 4.88, 11.32], [-2.17, 6.39, 11.85], [3.17, 3.77, 12.41], [-0.0, 9.22, 12.72], [-2.43, 7.55, 12.96], [0.75, 2.56, 13.28], [0.25, 5.16, 13.84], [-0.0, 6.67, 14.37], [-1.68, 7.06, 14.44], [0.75, 1.61, 15.92], [-2.43, 7.21, 15.98], [2.68, 3.5, 16.52], [-1.68, 6.1, 17.08], [-0.0, 6.34, 17.39], [2.42, 4.66, 17.63], [0.75, 4.89, 17.95], [0.25, 2.27, 18.51], [-0.0, 9.0, 19.04], [3.18, 4.16, 19.1], [0.75, 3.93, 20.56], [2.42, 4.35, 20.64], [-2.25, 5.95, 21.08], [-1.68, 8.52, 21.8], [-0.01, 8.73, 22.07], [-2.4, 7.0, 22.34], [0.77, 2.06, 22.65], [0.34, 4.65, 23.14], [-0.04, 6.16, 23.72], [-1.69, 6.35, 23.71], [0.73, 7.48, 6.63], [2.23, 7.84, 7.05], [-2.03, 4.1, 7.16], [3.18, 6.68, 7.79], [0.03, 1.68, 8.03], [-2.42, 5.22, 8.31], [0.75, 5.41, 8.6], [0.22, 7.99, 9.26], [-0.0, 4.31, 9.71], [-1.68, 4.71, 9.77], [-4.1, 4.51, 11.25], [-2.43, 4.88, 11.32], [2.68, 6.39, 11.85], [-1.68, 3.77, 12.41], [-0.0, 4.01, 12.72], [2.42, 7.55, 12.96], [0.75, 7.78, 13.28], [-4.59, 5.16, 13.84], [-0.0, 1.45, 14.37], [-1.68, 1.84, 14.44], [0.75, 6.82, 15.92], [2.42, 7.21, 15.98], [-2.17, 3.5, 16.52], [3.17, 6.1, 17.08], [-0.0, 1.12, 17.39], [-2.43, 4.66, 17.63], [-4.1, 4.89, 17.95], [0.25, 7.49, 18.51], [-0.01, 3.78, 19.03], [-1.68, 4.17, 19.11], [0.75, 9.17, 20.58], [-2.43, 4.41, 20.64], [2.58, 5.91, 21.06], [-1.68, 3.32, 21.78], [0.03, 3.48, 22.04], [2.42, 7.01, 22.24], [0.77, 7.32, 22.7], [0.36, 9.9, 23.18], [-0.03, 1.0, 23.75], [3.19, 6.6, 23.68], [2.39, 3.79, 36.57], [-1.01, 3.68, 36.41], [0.94, 8.91, 36.42], [-0.07, 1.14, 36.26], [-0.0, 6.35, 36.26], [-2.46, 5.62, 35.09], [2.39, 7.5, 33.82], [-0.92, 7.51, 33.8], [0.85, 2.29, 33.81], [-0.04, 4.88, 33.82], [-0.04, 10.1, 33.82], [2.39, 4.2, 32.56], [-2.46, 6.05, 31.28], [3.98, 6.05, 31.28], [0.79, 6.05, 31.28], [-0.04, 8.66, 31.28], [-0.04, 3.44, 31.28], [-2.46, 2.75, 30.04], [2.37, 4.7, 28.74], [-0.98, 4.46, 28.45], [-3.96, 4.47, 28.48], [-0.02, 1.93, 28.82], [-0.08, 7.16, 28.85], [-2.45, 6.6, 27.57], [-2.44, 3.88, 24.79], [-0.92, 8.55, 26.26], [0.82, 3.3, 26.28], [0.01, 6.01, 26.31], [0.05, 0.72, 26.25], [2.28, 5.25, 25.13]], "relaxed_positions_A": [[0.73, 2.26, 6.63], [2.23, 2.62, 7.05], [2.81, 4.1, 7.16], [-1.67, 6.68, 7.79], [0.03, 6.9, 8.03], [2.43, 5.22, 8.31], [-4.1, 5.41, 8.6], [0.22, 2.77, 9.26], [-0.0, 9.53, 9.71], [3.17, 4.71, 9.77], [0.75, 4.51, 11.25], [2.42, 4.88, 11.32], [-2.17, 6.39, 11.85], [3.17, 3.77, 12.41], [-0.0, 9.22, 12.72], [-2.43, 7.55, 12.96], [0.75, 2.56, 13.28], [0.25, 5.16, 13.84], [-0.0, 6.67, 14.37], [-1.68, 7.06, 14.44], [0.75, 1.61, 15.92], [-2.43, 7.21, 15.98], [2.68, 3.5, 16.52], [-1.68, 6.1, 17.08], [-0.0, 6.34, 17.39], [2.42, 4.66, 17.63], [0.75, 4.89, 17.95], [0.25, 2.27, 18.51], [-0.0, 9.0, 19.04], [3.17, 4.16, 19.11], [0.75, 3.93, 20.57], [2.42, 4.35, 20.64], [-2.24, 5.95, 21.09], [-1.68, 8.52, 21.81], [-0.0, 8.73, 22.07], [-2.4, 7.01, 22.36], [0.77, 2.06, 22.66], [0.32, 4.64, 23.17], [-0.03, 6.16, 23.73], [-1.69, 6.36, 23.74], [0.73, 7.48, 6.63], [2.23, 7.84, 7.05], [-2.03, 4.1, 7.16], [3.18, 6.68, 7.79], [0.03, 1.68, 8.03], [-2.42, 5.22, 8.31], [0.75, 5.41, 8.6], [0.22, 7.99, 9.26], [-0.0, 4.31, 9.71], [-1.68, 4.71, 9.77], [-4.1, 4.51, 11.25], [-2.43, 4.88, 11.32], [2.68, 6.39, 11.85], [-1.68, 3.77, 12.41], [-0.0, 4.01, 12.72], [2.42, 7.55, 12.96], [0.75, 7.78, 13.28], [-4.59, 5.16, 13.84], [-0.0, 1.45, 14.37], [-1.68, 1.84, 14.44], [0.75, 6.82, 15.92], [2.42, 7.21, 15.98], [-2.17, 3.5, 16.52], [3.17, 6.1, 17.08], [-0.0, 1.12, 17.39], [-2.43, 4.66, 17.63], [-4.1, 4.89, 17.95], [0.25, 7.49, 18.51], [-0.0, 3.78, 19.04], [-1.68, 4.17, 19.11], [0.75, 9.18, 20.59], [-2.43, 4.41, 20.64], [2.59, 5.92, 21.05], [-1.69, 3.32, 21.79], [0.02, 3.47, 22.05], [2.43, 7.01, 22.24], [0.78, 7.32, 22.69], [0.37, 9.89, 23.19], [-0.03, 1.0, 23.78], [3.18, 6.59, 23.68], [2.38, 3.8, 36.58], [-1.02, 3.7, 36.42], [0.93, 8.92, 36.43], [-0.08, 1.15, 36.27], [-0.01, 6.37, 36.27], [-2.47, 5.63, 35.1], [2.38, 7.52, 33.84], [-0.93, 7.52, 33.81], [0.84, 2.31, 33.82], [-0.04, 4.9, 33.83], [-0.04, 10.11, 33.83], [2.38, 4.22, 32.57], [-2.47, 6.07, 31.29], [3.97, 6.07, 31.29], [0.79, 6.07, 31.29], [-0.04, 8.67, 31.29], [-0.05, 3.46, 31.29], [-2.47, 2.78, 30.07], [2.36, 4.74, 28.72], [-0.99, 4.48, 28.48], [-3.99, 4.49, 28.52], [-0.04, 1.96, 28.81], [-0.09, 7.18, 28.85], [-2.46, 6.61, 27.55], [-2.43, 3.86, 24.79], [-0.92, 8.55, 26.23], [0.79, 3.29, 26.27], [-0.01, 6.0, 26.31], [0.06, 0.7, 26.24], [2.27, 5.27, 25.15]], "largest_force_eV_per_A": 0.027}, "notes_on_the_results": {"warnings": ["The joined cell has rearranged, moving an atom of Ba in BaAg₅ by 1.6 Å, and another search could end elsewhere."]}, "run_times": ["structure search with the learned potential PET-MAD and D3 (110 atoms): 405 s on 16 vCPUs (AMD EPYC).", "r²SCAN+rVV10 potentials and edges of a bulk crystal in our DFT code (10 atoms): 12 s on 16 vCPUs (AMD EPYC).", "HSE06 band edges of a bulk crystal in our DFT code (10 atoms): 7 s on 16 vCPUs (AMD EPYC).", "r²SCAN+rVV10 relaxation of a slab in our DFT code, 5 runs (30 to 110 atoms): 32 to 127 s each on 16 vCPUs (AMD EPYC, Intel Xeon).", "r²SCAN+rVV10 single point of a slab in our DFT code, 5 runs (30 to 110 atoms): 35 to 362 s each on 16 vCPUs (AMD EPYC, Intel Xeon)."]}